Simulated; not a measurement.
{"material": "R-3m Bi₂Te₃(0001) on P-3m1 Ge₂Sb₂Te₅(0001)", "family": "junctions of semiconductors and insulators", "design": {"substrate": "Ge2Sb2Te5", "film": "Bi2Te3", "fit": 1}, "method": "One abrupt interface between two stoichiometric slabs in vacuum, at 0 K, with the film strained to the substrate. Indices are on the axes of each space group's standard setting. Each crystal was relaxed beforehand in r²SCAN+rVV10 in VASP. The learned potential PET-MAD ranked its faces and endings, and with D3 chose the arrangement, and but for magnetic metals and some other magnets set the film's thinning and inner displacements and each slab's far face, which DFT holds as they are. r²SCAN+rVV10 in our DFT code (PAW, 480 eV, dipole correction) relaxed up to 6 Å on each side of the interface, and the same atoms of each slab alone, for up to three pairs of endings. The values are those of the pair with the highest work of separation less the cost of its two cuts, which is the potential's less what the bare slabs gain in DFT. Band edges are those of the unstrained bulk crystals in HSE06, plus any spin–orbit shift, lined up by the atoms' potentials in each slab's middle, and followed to the interface along any field there. The spin–orbit shifts of Ge₂Sb₂Te₅ and Bi₂Te₃ are HSE06's own, on that build. They're how far the whole zone's edges move, against the mean potential, when the coupling is turned on.", "check_against_measurements": {"summary": "The valence offsets were compared with published measurements on 103 pairs, whatever face was measured, and the conduction offsets on 40, many of them derived from measured gaps. They were 0.91 and 0.93 eV off (root mean square). Half of the valence offsets were within 0.38 eV, but 19 missed by over 1 eV, and the worst by 3.9 eV. Sorted afterwards, those with a face that is said to be made neutral by a partly filled plane, or with a warning of a field, did no better than predicting no change, and those with a gap of over 6 eV were about 1.2 eV off. The work and the dipole are unchecked. About a fifth of the library was added after this comparison: most of its magnets, ordered alloys and semimetals, every crystal of over 24 atoms, and those with Pr, Nd or a noble gas.", "properties": {"valence offset": {"bar": "missed, with a mean error in a change of 0.92 eV, against a bar of 0.35 and 1.76 for predicting no change", "least_change_taken_as_resolved": "0.95 eV"}, "conduction offset": {"bar": "missed, with a mean error in a change of 0.70 eV, against a bar of 0.35 and 1.42 for predicting no change", "least_change_taken_as_resolved": "0.95 eV"}}}, "known_limit": "Our DFT code often warns that a k-mesh, which is shifted off Γ, lacks the crystal's symmetry. For 107 bulk crystals with that warning, the HSE06 gaps were within 0.1 eV of VASP's. Its effect on the slabs is untested.", "warnings": ["Ge₂Sb₂Te₅ is a small ordered cell, which stands for a crystal whose mixed atoms are usually disordered. Its gap and band edges may differ from a random one's by a few tenths of an eV.", "Nothing tests how far the two crystals would react in time, or whether this interface could be grown. Other faces, endings or oxygen contents can give very different values."], "caution": "Some of these results are doubtful; see the notes after them.", "substrate": {"formula": "Ge2Sb2Te5", "space_group": "P-3m1", "lattice_lengths_A": [4.243, 4.243, 17.33], "face": "(0001)", "cells_in_the_ending": 1, "outer_planes_before_relaxing": "Te, Sb at 1.7 Å", "on_the_relaxed_bare_face": "each element's outermost atom lies at a depth of 0.0 Å for Te, 1.7 Å for Sb and 5.4 Å for Ge", "hse06_gap_eV": 0.3, "r2scan_rvv10_gap_without_spin_orbit_coupling_eV": 0.37, "spin_orbit_coupling_included": true, "bare_ionisation_energy_eV": 4.67, "bare_electron_affinity_eV": 4.36}, "film": {"formula": "Bi2Te3", "space_group": "R-3m", "lattice_lengths_A": [4.393, 4.393, 31.582], "face": "(0001)", "cells_in_the_ending": 1, "outer_planes_before_relaxing": "Te, Bi at 1.7 Å", "on_the_relaxed_bare_face": "each element's outermost atom lies at a depth of 0.0 Å for Te and 1.8 Å for Bi", "note": "The lattice lengths are the unstrained crystal's, and the bare levels the strained film's.", "hse06_gap_eV": 0.08, "r2scan_rvv10_gap_without_spin_orbit_coupling_eV": 0.72, "spin_orbit_coupling_included": true, "bare_ionisation_energy_eV": 5.19, "bare_electron_affinity_eV": 5.1}, "fit": "1 cell of Bi₂Te₃(0001) on 1 of Ge₂Sb₂Te₅(0001), with [11-20] along [11-20], in 15.6 Å² and 33 atoms; the film is strained by −3.4% and −3.4% in the plane and +3.9% along its normal", "values": {"valence_offset_eV": null, "conduction_offset_eV": null, "work_of_separation_J_per_m2": 0.33, "shortest_distance_across_A": 3.92, "interface_dipole_eV": null, "alignment": null}, "standard_errors": {}, "definitions": {"valence_offset_eV": "The film's valence edge less the substrate's.", "conduction_offset_eV": "The film's conduction edge less the substrate's.", "work_of_separation_J_per_m2": "The energy to part the interface into two relaxed slabs, with the film still strained.", "shortest_distance_across_A": "The shortest distance between an atom of the substrate and one of the film.", "interface_dipole_eV": "How far joining raises the film's levels against the substrate's, from where a common vacuum level puts them."}, "search": ["the learned potential PET-MAD, with D3's dispersion, relaxed 32 placings, and has a work of separation of 0.32 J/m² for this one", "Ge₂Sb₂Te₅ ends, before relaxing and in one cell of its face, in Te, Sb at 1.7 Å", "Bi₂Te₃ ends, before relaxing and in one cell of its face, in Te, Bi at 1.7 Å"], "other_endings": [], "bonding": "shortest distance across 3.92 Å (Te–Te, the film's atom first); contacts within 1.17 times their covalent radii and 0.7 Å of both atoms' shortest: none", "structure": {"cell_A": [[4.243, 0.0, 0.0], [-2.122, 3.675, 0.0], [0.0, 0.0, 80.64]], "symbols": "Te Sb Te Ge Te Ge Te Sb Te Te Sb Te Ge Te Ge Te Sb Te Te Bi Te Bi Te Te Bi Te Bi Te Te Bi Te Bi Te", "substrate_atoms": 18, "positions_from_the_learned_potential_A": [[2.12, 1.23, 8.16], [0.01, 0.0, 9.86], [0.0, 2.45, 11.88], [2.12, 1.22, 13.54], [0.0, 0.0, 15.26], [0.0, 2.45, 16.97], [2.12, 1.22, 18.63], [0.0, 0.0, 20.66], [0.0, 2.45, 22.37], [2.12, 1.22, 25.48], [0.0, 0.0, 27.18], [0.0, 2.45, 29.21], [2.12, 1.22, 30.87], [0.0, 0.0, 32.59], [0.0, 2.45, 34.3], [2.12, 1.23, 35.96], [2.12, 3.67, 37.98], [-0.01, 2.46, 39.68], [0.0, 2.47, 72.48], [0.0, 0.02, 70.7], [2.12, 1.25, 68.58], [-0.0, 2.47, 66.47], [-0.0, 0.02, 64.68], [2.12, 1.24, 61.54], [-0.0, 2.47, 59.75], [-0.0, 0.02, 57.64], [2.12, 1.24, 55.53], [-0.0, 2.47, 53.74], [-0.0, 0.02, 50.6], [2.12, 1.24, 48.81], [-0.0, 2.47, 46.7], [-0.0, 0.02, 44.59], [2.11, 1.24, 42.79]], "relaxed_positions_A": [[2.12, 1.23, 8.16], [0.01, 0.0, 9.86], [0.0, 2.45, 11.88], [2.12, 1.22, 13.54], [0.0, 0.0, 15.26], [0.0, 2.45, 16.97], [2.12, 1.22, 18.63], [0.0, 0.0, 20.66], [0.0, 2.45, 22.37], [2.12, 1.22, 25.48], [0.0, 0.0, 27.18], [0.0, 2.45, 29.21], [2.12, 1.22, 30.87], [0.0, 0.0, 32.59], [0.0, 2.45, 34.3], [2.14, 1.22, 35.98], [2.11, 3.68, 37.99], [0.02, 2.44, 39.71], [0.01, 2.47, 72.47], [0.01, 0.02, 70.69], [2.13, 1.24, 68.56], [0.0, 2.46, 66.45], [0.0, 0.01, 64.66], [2.12, 1.24, 61.53], [0.0, 2.46, 59.74], [0.0, 0.01, 57.63], [2.13, 1.24, 55.51], [0.0, 2.46, 53.72], [0.0, 0.01, 50.59], [2.12, 1.24, 48.8], [0.0, 2.46, 46.69], [-0.0, 0.01, 44.58], [2.12, 1.24, 42.79]], "largest_force_eV_per_A": 0.022}, "notes_on_the_results": {"warnings": ["Spin–orbit coupling may close or invert Ge₂Sb₂Te₅'s gap, so its edges may be out by a few tenths of an eV.", "Spin–orbit coupling may close or invert Bi₂Te₃'s gap, so its edges may be out by a few tenths of an eV.", "The comparison with measurements had no search of the whole zone, and took every spin–orbit shift from r²SCAN, so it doesn't test how the edges of Ge₂Sb₂Te₅ and Bi₂Te₃ are found here."], "why_null": "Values of valence_offset_eV, conduction_offset_eV, interface_dipole_eV and alignment that aren't known to be sound are left out."}, "run_times": ["structure search with the learned potential PET-MAD and D3 (33 atoms): 101 s on 16 vCPUs (AMD EPYC).", "r²SCAN+rVV10 potentials and edges of a bulk crystal in our DFT code, 2 runs (5 to 9 atoms): 7 to 9 s each on 16 vCPUs (AMD EPYC).", "HSE06 band edges of a bulk crystal in our DFT code, 2 runs (5 to 9 atoms): 10 to 17 s each on 16 vCPUs (AMD EPYC).", "r²SCAN+rVV10 relaxation of a slab in our DFT code, 3 runs (15 to 33 atoms): 15 to 67 s each on 16 vCPUs (AMD EPYC, Intel Xeon).", "r²SCAN+rVV10 single point of a slab in our DFT code, 3 runs (15 to 33 atoms): 19 to 81 s each on 16 vCPUs (AMD EPYC, Intel Xeon).", "HSE06 band edges of Ge₂Sb₂Te₅, at listed points and over the zone, in our DFT code (9 atoms): 21 s on 16 vCPUs (Intel Xeon).", "HSE06 band edges of Ge₂Sb₂Te₅ over the zone, without and with spin–orbit coupling, each started from r²SCAN, in our DFT code (9 atoms): 351 s on 16 vCPUs (Intel Xeon).", "HSE06 band edges of Bi₂Te₃, at listed points and over the zone, in our DFT code (5 atoms): 14 s on 16 vCPUs (AMD EPYC).", "HSE06 band edges of Bi₂Te₃ over the zone, without and with spin–orbit coupling, each started from r²SCAN, in our DFT code (5 atoms): 174 s on 16 vCPUs (Intel Xeon)."]}